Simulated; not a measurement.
{"material": "Fd-3m Ge(110) on F-43m GaP(110)", "family": "junctions of semiconductors and insulators", "design": {"substrate": "GaP", "film": "Ge", "fit": 1}, "method": "One abrupt interface between two stoichiometric slabs in vacuum, at 0 K, with the film strained to the substrate. Indices are on the axes of each space group's standard setting. Each crystal was relaxed beforehand in r²SCAN+rVV10 in VASP. The learned potential PET-MAD ranked its faces and endings, and with D3 chose the arrangement, and but for magnetic metals and some other magnets set the film's thinning and inner displacements and each slab's far face, which DFT holds as they are. r²SCAN+rVV10 in our DFT code (PAW, 480 eV, dipole correction) relaxed up to 6 Å on each side of the interface, and the same atoms of each slab alone, for up to three pairs of endings. The values are those of the pair with the highest work of separation less the cost of its two cuts, which is the potential's less what the bare slabs gain in DFT. Band edges are those of the unstrained bulk crystals in HSE06, plus any spin–orbit shift from r²SCAN in VASP, lined up by the atoms' potentials in each slab's middle, and followed to the interface along any field there.", "check_against_measurements": {"summary": "The valence offsets were compared with published measurements on 103 pairs, whatever face was measured, and the conduction offsets on 40, many of them derived from measured gaps. They were 0.91 and 0.93 eV off (root mean square). Half of the valence offsets were within 0.38 eV, but 19 missed by over 1 eV, and the worst by 3.9 eV. Sorted afterwards, those with a face that is said to be made neutral by a partly filled plane, or with a warning of a field, did no better than predicting no change, and those with a gap of over 6 eV were about 1.2 eV off. The work and the dipole are unchecked. About a fifth of the library was added after this comparison: most of its magnets, ordered alloys and semimetals, every crystal of over 24 atoms, and those with Pr, Nd or a noble gas.", "properties": {"valence offset": {"bar": "missed, with a mean error in a change of 0.92 eV, against a bar of 0.35 and 1.76 for predicting no change", "least_change_taken_as_resolved": "0.95 eV"}, "conduction offset": {"bar": "missed, with a mean error in a change of 0.70 eV, against a bar of 0.35 and 1.42 for predicting no change", "least_change_taken_as_resolved": "0.95 eV"}}}, "known_limit": "Our DFT code often warns that a k-mesh, which is shifted off Γ, lacks the crystal's symmetry. For 107 bulk crystals with that warning, the HSE06 gaps were within 0.1 eV of VASP's. Its effect on the slabs is untested.", "warnings": ["Nothing tests how far the two crystals would react in time, or whether this interface could be grown. Other faces, endings or oxygen contents can give very different values."], "caution": "Some of these results are doubtful; see the notes after them.", "substrate": {"formula": "GaP", "space_group": "F-43m", "lattice_lengths_A": [5.434, 5.434, 5.434], "face": "(110)", "cells_in_the_ending": 1, "outer_planes_before_relaxing": "GaP, GaP at 1.9 Å", "on_the_relaxed_bare_face": "each element's outermost atom lies at a depth of 0.0 Å for P and 0.6 Å for Ga", "hse06_gap_eV": 2.21, "r2scan_rvv10_gap_without_spin_orbit_coupling_eV": 1.79, "spin_orbit_coupling_included": true, "bare_ionisation_energy_eV": 5.75, "bare_electron_affinity_eV": 3.54}, "film": {"formula": "Ge", "space_group": "Fd-3m", "lattice_lengths_A": [5.658, 5.658, 5.658], "face": "(110)", "cells_in_the_ending": 1, "outer_planes_before_relaxing": "Ge₂, Ge₂ at 2.0 Å", "note": "The lattice lengths are the unstrained crystal's, and the bare levels the strained film's.", "hse06_gap_eV": 0.67, "r2scan_rvv10_gap_without_spin_orbit_coupling_eV": 0.44, "spin_orbit_coupling_included": true, "bare_ionisation_energy_eV": 4.68, "bare_electron_affinity_eV": 4.01}, "fit": "1 cell of Ge(110) on 1 of GaP(110), with [1-10] along [1-10], in 20.9 Å² and 44 atoms; the film is strained by −4.0% and −4.0% in the plane and +3.0% along its normal", "values": {"valence_offset_eV": 1.23, "conduction_offset_eV": -0.31, "work_of_separation_J_per_m2": 2.29, "shortest_distance_across_A": 2.35, "interface_dipole_eV": 0.16, "alignment": "straddling (type I), with the lower conduction edge in Ge and the higher valence edge in Ge"}, "standard_errors": {}, "definitions": {"valence_offset_eV": "The film's valence edge less the substrate's.", "conduction_offset_eV": "The film's conduction edge less the substrate's.", "work_of_separation_J_per_m2": "The energy to part the interface into two relaxed slabs, with the film still strained.", "shortest_distance_across_A": "The shortest distance between an atom of the substrate and one of the film.", "interface_dipole_eV": "How far joining raises the film's levels against the substrate's, from where a common vacuum level puts them."}, "search": ["the learned potential PET-MAD, with D3's dispersion, relaxed 32 placings, and has a work of separation of 2.29 J/m² for this one", "GaP ends, before relaxing and in one cell of its face, in GaP, GaP at 1.9 Å", "Ge ends, before relaxing and in one cell of its face, in Ge₂, Ge₂ at 2.0 Å", "the far face of Ge, away from the interface, is capped with hydrogen, which the count of atoms includes"], "other_endings": [], "bonding": "shortest distance across 2.35 Å (Ge–P, the film's atom first); contacts within 1.17 times their covalent radii and 0.7 Å of both atoms' shortest: Ge–P 4.8 per nm² at 2.35 Å, Ge–Ga 4.8 per nm² at 2.42 Å", "structure": {"cell_A": [[3.843, 0.0, 0.0], [0.0, 5.434, 0.0], [0.0, 0.0, 56.0]], "symbols": "Ga P Ga P Ga P Ga P Ga P Ga P Ga P Ga P Ga P Ga P Ge Ge Ge Ge Ge Ge Ge Ge Ge Ge Ge Ge Ge Ge Ge Ge Ge Ge Ge Ge Ge Ge H H", "substrate_atoms": 20, "positions_from_the_learned_potential_A": [[1.92, 2.34, 7.99], [3.84, 1.2, 7.39], [3.84, 0.0, 9.44], [1.92, 4.08, 9.53], [1.92, 2.7, 11.46], [3.84, 1.34, 11.42], [0.0, 0.0, 13.35], [1.92, 4.08, 13.35], [1.92, 2.72, 15.28], [0.0, 1.36, 15.28], [0.0, 0.0, 17.2], [1.92, 4.08, 17.2], [1.92, 2.72, 19.12], [0.0, 1.36, 19.12], [0.0, 5.43, 21.02], [1.92, 4.08, 21.04], [1.92, 2.7, 22.94], [3.84, 1.36, 22.94], [0.0, 0.04, 24.86], [1.92, 4.12, 24.85], [3.84, 1.57, 47.42], [1.92, 2.98, 47.42], [1.92, 4.27, 45.37], [0.0, 0.27, 45.37], [0.0, 1.56, 43.31], [1.92, 2.98, 43.31], [1.92, 4.28, 41.26], [3.84, 0.26, 41.26], [3.84, 1.56, 39.2], [1.92, 2.98, 39.2], [1.92, 4.28, 37.14], [3.84, 0.26, 37.14], [3.84, 1.56, 35.08], [1.92, 2.98, 35.07], [1.92, 4.28, 33.01], [3.84, 0.26, 33.01], [3.84, 1.56, 30.96], [1.92, 2.99, 30.95], [1.92, 4.28, 28.89], [0.0, 0.28, 28.91], [3.84, 1.49, 26.81], [1.92, 2.92, 26.85], [0.0, 0.59, 48.6], [1.92, 3.96, 48.61]], "relaxed_positions_A": [[1.92, 2.34, 7.99], [3.84, 1.2, 7.39], [3.84, 0.0, 9.44], [1.92, 4.08, 9.53], [1.92, 2.7, 11.46], [3.84, 1.34, 11.42], [0.0, 0.0, 13.35], [1.92, 4.08, 13.35], [1.92, 2.72, 15.28], [0.0, 1.36, 15.28], [0.0, 0.0, 17.2], [1.92, 4.08, 17.2], [1.92, 2.72, 19.12], [0.0, 1.36, 19.12], [0.0, 5.43, 21.04], [1.92, 4.08, 21.05], [1.92, 2.71, 22.97], [3.84, 1.36, 22.95], [-0.0, 0.04, 24.89], [1.92, 4.12, 24.87], [3.84, 1.57, 47.4], [1.92, 2.98, 47.4], [1.92, 4.27, 45.35], [0.0, 0.27, 45.35], [0.0, 1.56, 43.29], [1.92, 2.98, 43.3], [1.92, 4.27, 41.24], [3.84, 0.26, 41.24], [3.84, 1.56, 39.18], [1.92, 2.98, 39.18], [1.92, 4.27, 37.12], [3.84, 0.26, 37.12], [3.84, 1.56, 35.06], [1.92, 2.98, 35.06], [1.92, 4.27, 33.0], [3.84, 0.26, 33.0], [3.84, 1.56, 30.96], [1.92, 2.97, 30.95], [1.92, 4.28, 28.89], [-0.0, 0.26, 28.92], [3.84, 1.48, 26.84], [1.92, 2.9, 26.88], [0.0, 0.59, 48.59], [1.92, 3.95, 48.59]], "largest_force_eV_per_A": 0.026}, "notes_on_the_results": {"warnings": ["Alone, the slab of Ge has states deep in its gap, as a face that isn't fully reconstructed does. Its bare levels, the dipole and the work may therefore be far from a real surface's, and so may the line-up where the crystals hardly bond."]}, "run_times": ["structure search with the learned potential PET-MAD and D3 (44 atoms): 102 s on 16 vCPUs (AMD EPYC).", "r²SCAN+rVV10 potentials and edges of a bulk crystal in our DFT code, 2 runs (2 atoms): 3 s each on 16 vCPUs (AMD EPYC).", "HSE06 band edges of a bulk crystal in our DFT code, 2 runs (2 atoms): 4 to 8 s each on 16 vCPUs (AMD EPYC, Intel Xeon).", "r²SCAN+rVV10 relaxation of a slab in our DFT code, 3 runs (20 to 44 atoms): 21 to 72 s each on 16 vCPUs (AMD EPYC, Intel Xeon).", "r²SCAN+rVV10 single point of a slab in our DFT code, 3 runs (20 to 44 atoms): 8 to 47 s each on 16 vCPUs (AMD EPYC)."]}